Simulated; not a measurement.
{"property": "local vibrational modes of a defect", "host": "wurtzite AlN", "formula": "AlN", "defect": "an interstitial C", "symbol": "C_i", "charge": "+4", "space_group_of_the_host": "P6_3mc", "series": ["Local modes of an interstitial atom in wurtzite AlN", "Local modes of C_i in wurtzite AlN, by charge", "Local modes of C_i(+4) across hosts"], "method": "Every value is calculated by DFT, and not measured, in the plane-wave PAW program VASP 6.6.1, and is in the meta-GGA r²SCAN unless it's under another method's name. The cell has 72 sites, on the lattice of r²SCAN in our DFT code, with one mean-value k-point, a cutoff of 500 eV and the PAW files Al, C_GW_new and N_GW_new. Its charge has a uniform background, and its forces no correction for that. Each run began with a rough one in PBEsol, from neutral atoms, whose mismatch in charge can set off a BRMIX warning there. The form and spin that it starts from were the lowest at this charge in HSE06, in a search of many sites, shapes and spins in our DFT code, in which this charge is stable for some Fermi levels. That leaves out states whose carrier spreads into the host's bands. Such a search misses a lower form in about 4% of cases. r²SCAN relaxed that start, and moved the light atom (C#1) by ±0.02 Å along three axes. The other force constants began as the perfect supercell's in r²SCAN, with guessed springs for new bonds. Those that a local mode needs were then calculated, by further moves along it, until at least 95% of it lay along calculated moves. That analysis is by our own code. To compare methods, the screened hybrid HSE06 and the GGAs PBEsol and RPBE were each set to relax the defect in that cell, and to move it there along the highest of those modes, up to three (only the highest of a degenerate set), allowing for a small change in their shape. All keep that one lattice. Each method's own would change its values. There is no dispersion term, spin–orbit coupling, temperature or zero-point expansion of the lattice.", "lab_check": "For modes of heavier atoms, r²SCAN passed a check against 45 measured lines in semiconductors, with none in an oxide. It found no mode for one. Its harmonic values of the rest were 2.0% off on average and 9% at worst, and its changes between defects in one host were 8% off, with the right sign in 269 of the 270 that were over 3%. HSE06 was about 2% off, and PBEsol and RPBE 3 to 4% too low. Over both H and heavier atoms, 45 isotope shifts were 4.6% off. Most of the measured lines were read in abstracts, reviews and tables, and no mode in a gap of the host's bands was among them.", "known_error": "In 95 defects in oxides, nitrides and other crystals with wide gaps, a cell of about twice this size changed local modes by 0.5% on average and 2.6% at most, but for one that relaxed otherwise. A 2×2×2 k-mesh changed those of about 120 defects by 0.2% on average and 3% at most. Harder PAW files at 950 eV changed 115 defects' modes by 0.5% on average and 7% at most. Moving every atom changed three defects' by at most 0.2%. A mode near a band's edge can count as local in one cell and not in another, and one can be missed if it's weakly localised, above all in a gap, or if it lies mostly on a displaced neighbour. Under 1,000 cm⁻¹ HSE06's values, which come from its forces, are now and then rough. ", "definitions": "A local mode here lies outside the perfect crystal's phonon bands (over 1% above their top, or in a gap and 2.5% clear of them), and has at least 30% of its kinetic energy on the light atoms and their neighbours. The defect's other atoms may have modes of their own, which are given apart, and only where they were calculated and lie over 2% above the bands. The point group is that of the atoms within about 3 Å of the defect, to 0.05 Å. Modes that it makes degenerate are given as one, at their mean, since the cell's shape and its k-points can split them, and can lower the point group too. Wavenumbers are harmonic unless they're called anharmonic, and are for each element's commonest isotope. Whether a mode shows in infrared absorption or Raman scattering isn't calculated. A light atom's force constants and own wavenumbers are with every other atom held, along its three principal axes, and aren't lines of a spectrum. Its quartiles are those of the wavenumbers among which its kinetic energy along that axis is shared once all atoms move. Inside the host's bands these are rough, since they rest mostly on the perfect crystal's force constants, and are no sharp lines. A small v is a vacancy.", "notes": ["In the search this charge was not stable in r²SCAN, so it may not occur in equilibrium."], "structure_in_r²SCAN": {"shape": "One C lies between the sites, with 3 N at 1.38 Å and 3 Al at 2.20 Å. Of the host's other atoms, these have drawn apart: Al–N from 1.89 to 2.53 Å, N–Al from 1.89 to 2.54 Å and Al–N from 1.89 to 2.50 Å.", "point_group": "C3v", "atoms_Å": {"C#1": "0.000 0.000 0.000", "N#2": "-0.001 -1.381 0.065", "N#3": "1.194 0.693 0.062", "N#4": "-1.197 0.691 0.061", "Al#5": "-1.756 -1.007 0.853", "Al#6": "1.761 -1.005 0.852", "Al#7": "-0.005 2.029 0.849"}, "largest_force_left_eV/Å": 0.005}, "electrons_in_r²SCAN": {"net_spin_μB": 0, "least_gap_within_one_spin_at_the_k_point_eV": 3.17, "energies_of_other_net_spins_above_it_unrelaxed_eV": {"2 μB": 3.39}}, "top_of_the_host's_phonon_bands_in_r²SCAN": "898 cm⁻¹, from the force constants of a perfect cell of 160 sites. Those lack the long-range field of the longest longitudinal optical waves, which may lie higher, or in a gap. Without that field a gap among the optical bands can also close, and a mode in it then isn't listed.", "local_modes": [{"r²SCAN_wavenumber_cm⁻¹": 1244, "degeneracy": 2, "split_in_this_cell_into_cm⁻¹": [1246, 1243], "lies": "39% above the host's phonon bands", "shares_of_its_kinetic_energy": {"C#1": 0.7, "N#2": 0.08, "N#3": 0.08, "N#4": 0.08}, "isotopes_in_r²SCAN": [{"change": "¹³C in place of ¹²C at C#1", "wavenumber_cm⁻¹": 1210, "shift_cm⁻¹": -34.2}], "by_method_cm⁻¹": {"r²SCAN": 1246, "HSE06": 1292, "PBEsol": 1236, "RPBE": 1212}, "methods'_range_as_%_of_their_mean": 6.4}, {"r²SCAN_wavenumber_cm⁻¹": 966, "degeneracy": 1, "lies": "8% above the host's phonon bands", "motion": "It's mostly a motion of other atoms, with under a tenth of its kinetic energy on C#1.", "shares_of_its_kinetic_energy": {"N#4": 0.33, "N#2": 0.33, "N#3": 0.32}, "moves_for_a_longest_of_1": {"N#2": "0.00 -0.99 -0.03", "N#3": "0.86 0.50 -0.04", "N#4": "-0.86 0.50 -0.04", "Al#6": "-0.04 0.02 0.00", "Al#7": "0.00 -0.05 0.00"}, "changes_of_bonds_with_those_moves": {"C#1–N#3": 0.99, "C#1–N#2": 0.98, "C#1–N#4": 1.01}, "by_method_cm⁻¹": {"r²SCAN": 966, "HSE06": 1000, "PBEsol": 948, "RPBE": 934}, "methods'_range_as_%_of_their_mean": 6.9}], "light_atoms_in_r²SCAN": [{"atom": "C#1", "neighbours_Å": {"N#3": 1.382, "N#2": 1.382, "N#4": 1.383, "Al#5": 2.197, "Al#6": 2.199, "Al#7": 2.2}, "principal_axes": [{"axis": "-0.59 -0.81 0.00", "force_constant_eV/Å²": 50.8, "own_wavenumber_cm⁻¹": 1073, "quartiles_cm⁻¹": [560, 1250, 1250]}, {"axis": "-0.81 0.59 0.00", "force_constant_eV/Å²": 50.6, "own_wavenumber_cm⁻¹": 1071, "quartiles_cm⁻¹": [560, 1240, 1240]}, {"axis": "0.00 0.00 1.00", "force_constant_eV/Å²": 22.9, "own_wavenumber_cm⁻¹": 720, "quartiles_cm⁻¹": [500, 800, 840]}]}], "bonds_by_method_Å": {"mean from C#1 to N#3, N#2 and N#4": {"r²SCAN": 1.382, "HSE06": 1.375, "PBEsol": 1.387, "RPBE": 1.394}}, "host_crystal": {"primitive_cell_Å": ["3.1071 0.0000 0.0000", "-1.5536 2.6908 0.0000", "0.0000 0.0000 4.9789"], "supercell_matrices": {"72 sites": [[-3, -1, -1], [3, 1, -1], [0, -3, 1]]}}, "run_times": ["r²SCAN relaxation, force constants and local modes, in VASP, in the small cell (73 atoms): 1,588 s on 16 vCPUs (Intel Xeon).", "HSE06 relaxation and displacements, in VASP, in the small cell (73 atoms): 734 s on 16 vCPUs (AMD EPYC).", "PBEsol relaxation and displacements, in VASP, in the small cell (73 atoms): 182 s on 16 vCPUs (AMD EPYC).", "RPBE relaxation and displacements, in VASP, in the small cell (73 atoms): 165 s on 16 vCPUs (AMD EPYC).", "r²SCAN single point at another spin, in VASP, in the small cell (73 atoms): 86 s on 16 vCPUs (AMD EPYC)."]}